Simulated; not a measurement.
{"formula": "AgPtF6", "space_group": "P-1", "property": "magnetic ground state among collinear orders", "method": {"name": "r²SCAN", "program": "dft", "known_error": "On insulators without a U in our tests, it told rightly whether a magnet has a net moment or is an antiferromagnet in 124 of 135, missed measured ordered moments by 0.4 μB on average, and gave an order to 9 of 22 that really have none. Its competing phases and elements may have used any of our builds. Put on one zero, their energies agreed within 0.13 meV per atom in nine of ten, but about one magnetic run in fifty ended in another state."}, "notes": ["The moments are spins alone, and a site's is that within a sphere whose radius is about 0.4 of its atom's shortest bond.", "A label such as Ag1 counts that element's sites, in the structure's order.", "The values with spin–orbit coupling rest on a further run, with no atom moved and the spins started along c. All the others leave it out.", "The ground state's two gaps alone don't show whether spin–orbit coupling has inverted the bands."], "caution": "Some of these results are doubtful; see the notes after them.", "values": {"magnetic_order": "ferromagnetic", "kind_of_order_is_decided_in_this_method": null, "net_moment_μB_per_formula_unit": 1.0, "magnetisation_T": 0.11, "site_moments_μB": {"Ag1": 0.49, "Ag2": 0.49, "Pt": 0.1, "F2": 0.09, "F4": 0.09, "F6": 0.07, "F1": 0.07}, "with_spin_orbit": {"sizes_of_spin_moments_μB": {"Ag": 0.47}, "net_spin_moment_μB_per_formula_unit": 0.95}, "without_it_on_the_same_k_points": {"sizes_of_spin_moments_μB": {"Ag": 0.49}, "net_spin_moment_μB_per_formula_unit": 1.0}, "list_of_orders_from_another_structure_or_filling": [{"order": "parallel spins", "energy_meV_per_magnetic_atom": 0}, {"order": "spins opposed in 2/3 of the Ag–Ag pairs at 5.08 Å and 2/3 at 5.70 Å", "energy_meV_per_magnetic_atom": 15.8}, {"order": "spins opposed in half of the Ag–Ag pairs at 5.08 Å and 1/3 at 5.70 Å", "energy_meV_per_magnetic_atom": 18.0}, {"order": "spins opposed in 1/3 of the Ag–Ag pairs at 5.08 Å and 2/3 at 5.70 Å", "energy_meV_per_magnetic_atom": 27}]}, "structure": {"cell": {"a": 5.009, "b": 5.062, "c": 10.194, "alpha": 77.09, "beta": 77.55, "gamma": 60.73}, "sites": [["Ag", "1a", 0, 0, 0], ["Ag", "1h", 0.5, 0.5, 0.5], ["Pt", "2i", 0.2013, 0.2867, 0.2497], ["F", "2i", 0.0796, 0.6653, 0.8677], ["F", "2i", 0.1356, 0.4332, 0.634], ["F", "2i", 0.1516, 0.9529, 0.3623], ["F", "2i", 0.2659, 0.6228, 0.1367], ["F", "2i", 0.4669, 0.9833, 0.8657], ["F", "2i", 0.49, 0.2275, 0.3667]], "relaxed_in": "r²SCAN", "starting_structure": "a guess, made by putting other elements into another crystal's structure, and relaxing or resizing it with learned potentials"}, "ground_state": {"method": "r²SCAN", "program": "dft", "energy_above_hull_meV_per_atom": 0}, "notes_on_the_results": {"notes": ["By their coarse meshes of k-points, the list's energies can be several meV off.", "The runs in the list of orders may have had another structure, spin state or filling of the orbitals than the ground state, so their energies needn't measure the coupling of its spins.", "The starting structure has space group R-3 with 8 atoms in the primitive cell.", "This is the lowest state found from 15 collinear starts and from another calculation's result. The list's distances and energies, per Ag, are from rougher runs with fewer k-points, on the structure to which parallel spins first relaxed. The list leaves out further states.", "Parallel spins end 90 meV per Ag lower from a later start than from an earlier one, which may come from another structure, other moments or another filling of the orbitals.", "Without a U, the gap in r²SCAN of a compound with moments on an open d shell can be several times too narrow.", "The search for the ground state also went on from the structure and moments of another calculation of this crystal, which had ended lower than its usual starts, and whose times aren't counted here. That calculation began from its own structure, in space group P-1, which may have been a measured one.", "An antiferromagnet with a longer period may be lower."]}}